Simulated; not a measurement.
{"series": "Local modes of C_Si–v_Si(+1) across hosts", "what_changes": "the host", "about": "These values are gathered from the members' own records, and the series may have further members that aren't given here. A pair of members is compared in the methods that have both. The methods disagree on it if two put it in opposite orders, each by more than any stated margin, and it's otherwise too close to tell if one is within that margin. Signs are counted likewise. A percentage is null where the mean size is within the margin. Agreement between methods doesn't show that they're right.", "quantities": [{"quantity": "the harmonic wavenumber of the highest local vibrational mode of the defect's light atoms and their neighbours, in cm⁻¹", "methods_and_checks": ["Plane-wave PAW DFT in VASP, by finite displacements, in cells of 64 to 224 sites. Each method relaxes the defect itself, on one fixed lattice. A mode counts as local only outside the host's phonon bands, so a defect with none may still vibrate faster than one whose mode lies in a gap between them. Another method's value is for the mode that is highest in r²SCAN, though it may not be that method's own highest. It's r²SCAN's value times their ratio, which may be from a smaller cell or fewer k-points. A small v is a vacancy. For modes of heavier atoms, r²SCAN passed a check against 45 measured lines in semiconductors, with none in an oxide. It found no mode for one. Its harmonic values of the rest were 2.0% off on average and 9% at worst, and its changes between defects in one host were 8% off, with the right sign in 269 of the 270 that were over 3%. HSE06 was about 2% off, and PBEsol and RPBE 3 to 4% too low."], "members": [{"member": "SiGe, ordered as zinc blende (the real alloy is random)", "note": "In r²SCAN it lies 31% above the host's phonon bands. The light atom with the largest share is C (93%), which is nearest to Ge at 2.05 Å and Ge at 2.11 Å. It's sensitive to the cell's size.", "r²SCAN": 545.0, "PBEsol": 533.0, "RPBE": 529.0}, {"member": "silicon", "note": "In r²SCAN it lies 38% above the host's phonon bands. The light atom with the largest share is C (80%), which is nearest to Si at 1.91 Å and Si at 1.91 Å.", "r²SCAN": 719.0, "HSE06": 728.0, "PBEsol": 729.0, "RPBE": 716.0}], "agreement": {"margin": 10.0, "all methods": {"on_each_member's_sign": {"agree": 2, "disagree": 0}, "on_each_pair's_order": {"agree": 1, "disagree": 0}}, "PBEsol against r²SCAN": {"on_each_member's_sign": {"agree": 2, "disagree": 0}, "on_each_pair's_order": {"agree": 1, "disagree": 0}, "mean_difference": -1.0, "mean_absolute_difference_as_percent_of_the_mean_size": 1.7, "mean_absolute_difference_in_changes_between_members_as_percent_of_their_mean_size": 12.6}, "RPBE against r²SCAN": {"on_each_member's_sign": {"agree": 2, "disagree": 0}, "on_each_pair's_order": {"agree": 1, "disagree": 0}, "mean_difference": -9.5, "mean_absolute_difference_as_percent_of_the_mean_size": 1.5, "mean_absolute_difference_in_changes_between_members_as_percent_of_their_mean_size": 7.5}}}]}